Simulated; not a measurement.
{"material": "I4/mmm WSi₂(001) on Fm-3m LuN(100)", "family": "metals on semiconductors and insulators", "design": {"substrate": "LuN", "film": "WSi2", "fit": 1}, "method": "One abrupt interface between two stoichiometric slabs in vacuum, at 0 K, with the film strained to the substrate. Indices are on the axes of each space group's standard setting. Each crystal was relaxed beforehand in r²SCAN+rVV10 in VASP. The learned potential PET-MAD ranked its faces and endings, and with D3 chose the arrangement, and but for magnetic metals and some other magnets set the film's thinning and inner displacements and each slab's far face, which DFT holds as they are. r²SCAN+rVV10 in our DFT code (PAW, 480 eV, dipole correction) relaxed up to 6 Å on each side of the interface, and the same atoms of each slab alone, for up to three pairs of endings. The values are those of the pair with the highest work of separation less the cost of its two cuts, which is the potential's less what the bare slabs gain in DFT. Band edges are those of the unstrained bulk crystals in HSE06, plus any spin–orbit shift from r²SCAN in VASP, lined up by the atoms' potentials in each slab's middle, and followed to the interface along any field there.", "check_against_measurements": {"summary": "The barriers were compared with published measurements on 249 pairs, whatever face was measured and with a pair's two barriers related by its measured gap, and were 0.45 eV off for electrons and 0.53 for holes (root mean square), with the largest misses on wide gaps. Their differences between two substrates under one metal beat predicting none, though for electrons only narrowly without the gaps of over 5 eV, but those between two metals on one substrate didn't: they were 0.44 eV off against 0.38, though 70% of those measured at 0.2 eV or more had the right sign. The works were compared with those of 62 pairs, mostly from liquid drops on ceramics or glass and then raised by 28% (the median by which the solid metals' calculated surface energies exceed their liquids' measured surface tensions), and were 0.76 J/m² too high on average, most of all on nitrides, SiC and diamond, and their differences were worse than predicting none (1.04 against 0.54 J/m²). The dipole is unchecked. Where two metals' barriers were calculated to differ by 0.65 eV or more, the measured difference was typically a third of that, so a ranking of metals is the calculation's, and may not hold in real contacts. The 25 electron barriers that were calculated at 0.6 eV or less, with 1.5 eV or more for holes, were 0.5 eV too low on average. About a fifth of the library was added after this comparison: most of its magnets, ordered alloys and semimetals, every crystal of over 24 atoms, and those with Pr, Nd or a noble gas. Eleven electron barriers with those metals, seven of them Cr's, were then 0.77 eV off, or 0.43 without Cr on BN, which was 2.2 eV too low. Three more were stopped unfinished.", "properties": {"electron barrier": {"bar": "missed, with an error in a change of substrate of 0.63 eV, against a bar of 0.40 and 1.31 for predicting no change", "least_change_taken_as_resolved": "0.65 eV"}, "hole barrier": {"bar": "missed, with an error in a change of substrate of 0.80 eV, against a bar of 0.40 and 1.71 for predicting no change", "least_change_taken_as_resolved": "0.8 eV"}}, "failed": {"a barrier's change between two metals on one substrate": "an error of 0.44 eV, against a bar of 0.40 and 0.38 for predicting no change", "work of separation": "an error in a change of 1.04 J/m², against a bar of 0.45 and 0.54 for predicting no change"}}, "known_limit": "Against measurements of liquid metals on crystals with a gap, this method's works of separation did worse than predicting no change. They are those of ideal, clean faces, and can be many times the measured ones, above all on diamond, SiC and nitrides. Where our DFT code holds a lanthanide's 4f shell in the core, it uses pslibrary's PAW files with an added f projector. That projector was set by agreement with VASP, so a repeat in VASP isn't wholly independent.", "warnings": ["The 4f electrons of Lu are held in the core, as for a trivalent atom, by pslibrary's PAW files with an added f projector that was set by agreement with VASP.", "Nothing tests how far the two crystals would react in time, or whether this interface could be grown. Other faces, endings or oxygen contents can give very different values."], "caution": "Some of these results are doubtful; see the notes after them.", "substrate": {"formula": "LuN", "space_group": "Fm-3m", "lattice_lengths_A": [4.716, 4.716, 4.716], "face": "(100)", "cells_in_the_ending": 1, "outer_planes_before_relaxing": "LuN, LuN at 2.4 Å", "on_the_relaxed_bare_face": "each element's outermost atom lies at a depth of 0.0 Å for Lu and 0.0 Å for N", "hse06_gap_eV": 1.06, "r2scan_rvv10_gap_without_spin_orbit_coupling_eV": 0.58, "spin_orbit_coupling_included": true, "bare_ionisation_energy_eV": 3.95, "bare_electron_affinity_eV": 2.88}, "film": {"formula": "WSi2", "space_group": "I4/mmm", "lattice_lengths_A": [3.204, 3.204, 7.795], "face": "(001)", "cells_in_the_ending": 1, "outer_planes_before_relaxing": "Si, W at 1.3 Å, Si at 2.6 Å", "on_the_relaxed_bare_face": "each element's outermost atom lies at a depth of 0.0 Å for Si and 1.2 Å for W", "note": "The lattice lengths are the unstrained crystal's, and the bare levels the strained film's.", "bare_work_function_eV": 4.59}, "fit": "1 cell of WSi₂(001) on 1 of LuN(100), with [010] along [011], in 11.1 Å² and 29 atoms; the film is strained by +4.1% and +4.1% in the plane and −1.4% along its normal", "values": {"electron_barrier_eV": -0.38, "hole_barrier_eV": 1.45, "work_of_separation_J_per_m2": 3.22, "shortest_distance_across_A": 1.84, "interface_dipole_eV": 2.09}, "standard_errors": {"electron_barrier_eV": 0.38, "hole_barrier_eV": 0.38, "interface_dipole_eV": 0.38}, "definitions": {"electron_barrier_eV": "The substrate's conduction edge less the Fermi level.", "hole_barrier_eV": "The Fermi level less the substrate's valence edge.", "work_of_separation_J_per_m2": "The energy to part the interface into two relaxed slabs, with the film still strained.", "shortest_distance_across_A": "The shortest distance between an atom of the substrate and one of the film.", "interface_dipole_eV": "How far joining raises the film's levels against the substrate's, from where a common vacuum level puts them.", "standard_errors": "Rough allowances for tied endings, a field in a slab, charge in r²SCAN's bands or a semimetal's gap on the k-mesh. They aren't statistical, and leave out the method's own error."}, "search": ["the learned potential PET-MAD, with D3's dispersion, relaxed 32 placings, and has a work of separation of 3.56 J/m² for this one", "LuN ends, before relaxing and in one cell of its face, in LuN, LuN at 2.4 Å", "WSi₂ ends, before relaxing and in one cell of its face, in Si, W at 1.3 Å, Si at 2.6 Å"], "other_endings": [], "bonding": "shortest distance across 1.84 Å (Si–N, the film's atom first); contacts within 1.17 times their covalent radii and 0.7 Å of both atoms' shortest: Si–N 9.0 per nm² at 1.84 Å, W–Lu 9.0 per nm² at 3.09 Å", "structure": {"cell_A": [[3.335, 0.0, 0.0], [0.0, 3.335, 0.0], [0.0, 0.0, 46.08]], "symbols": "Lu N Lu N Lu N Lu N Lu N Lu N Lu N Lu N Lu N Lu N Si W Si Si W Si Si W Si", "substrate_atoms": 20, "positions_from_the_learned_potential_A": [[1.67, 1.67, 6.54], [0.0, 0.0, 6.54], [0.0, 3.33, 8.84], [1.67, 1.67, 8.82], [1.67, 1.67, 11.18], [3.33, 0.0, 11.18], [0.0, 0.0, 13.53], [1.67, 1.67, 13.53], [1.67, 1.67, 15.89], [0.0, 0.0, 15.89], [0.0, 0.0, 18.25], [1.67, 1.67, 18.25], [1.67, 1.67, 20.61], [0.0, 0.0, 20.61], [0.0, 0.0, 22.97], [1.67, 1.67, 22.97], [1.67, 1.66, 25.28], [3.33, 0.0, 25.34], [3.33, 3.33, 27.65], [1.67, 1.67, 27.65], [1.66, 1.67, 39.54], [3.33, 0.0, 38.37], [1.66, 1.67, 37.1], [3.33, 0.0, 35.82], [1.66, 1.67, 34.56], [3.33, 0.0, 33.28], [1.67, 1.67, 31.99], [3.33, 0.0, 30.73], [1.67, 1.67, 29.5]], "relaxed_positions_A": [[1.67, 1.67, 6.54], [0.0, 0.0, 6.54], [0.0, 3.33, 8.84], [1.67, 1.67, 8.82], [1.67, 1.67, 11.18], [3.33, 0.0, 11.18], [0.0, 0.0, 13.53], [1.67, 1.67, 13.53], [1.67, 1.67, 15.89], [0.0, 0.0, 15.89], [0.0, 0.0, 18.25], [1.67, 1.67, 18.25], [1.67, 1.67, 20.61], [0.0, 0.0, 20.61], [0.0, 0.0, 22.97], [1.67, 1.67, 22.97], [1.67, 1.67, 25.28], [3.33, 0.0, 25.35], [3.33, 3.33, 27.63], [1.67, 1.67, 27.66], [1.67, 1.67, 39.56], [3.33, -0.0, 38.39], [1.67, 1.67, 37.12], [3.34, 0.0, 35.84], [1.67, 1.67, 34.58], [3.33, 0.0, 33.3], [1.67, 1.67, 32.0], [3.33, 0.0, 30.73], [1.67, 1.67, 29.5]], "largest_force_eV_per_A": 0.068}, "notes_on_the_results": {"warnings": ["The Fermi level has reached r²SCAN's own conduction band, whose carriers hold it back, so the barriers are less sure. The edges are read just behind the relaxed atoms.", "A negative barrier's size isn't reliable, since the edges were corrected after the charge had settled, and the k-mesh misses the band's extremum. It means that there is little or no barrier, and that the other is about the gap."]}, "run_times": ["structure search with the learned potential PET-MAD and D3 (29 atoms): 63 s on 16 vCPUs (Intel Xeon).", "r²SCAN+rVV10 potentials and edges of a bulk crystal in our DFT code (2 atoms): 7 s on 16 vCPUs (AMD EPYC).", "HSE06 band edges of a bulk crystal in our DFT code (2 atoms): 9 s on 16 vCPUs (AMD EPYC).", "r²SCAN+rVV10 relaxation of a slab in our DFT code, 2 runs (20 to 29 atoms): 46 to 73 s each on 16 vCPUs (AMD EPYC).", "r²SCAN+rVV10 single point of a slab in our DFT code, 2 runs (20 to 29 atoms): 27 to 109 s each on 16 vCPUs (AMD EPYC).", "r²SCAN+rVV10 relaxation of a slab in our DFT code (9 atoms): 19 s on 16 vCPUs (AMD EPYC).", "r²SCAN+rVV10 single point of a slab in our DFT code (9 atoms): 7 s on 16 vCPUs (AMD EPYC)."]}